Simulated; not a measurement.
{"material": "Amm2 BaTiO₃(010) on Pnma GdScO₃(001)", "family": "junctions of semiconductors and insulators", "design": {"substrate": "GdScO3", "film": "BaTiO3 Amm2", "fit": 1}, "method": "One abrupt interface between two stoichiometric slabs in vacuum, at 0 K, with the film strained to the substrate. Indices are on the axes of each space group's standard setting. Each crystal was relaxed beforehand in r²SCAN+rVV10 in VASP. The learned potential PET-MAD ranked its faces and endings, and with D3 chose the arrangement, and but for magnetic metals and some other magnets set the film's thinning and inner displacements and each slab's far face, which DFT holds as they are. r²SCAN+rVV10 in our DFT code (PAW, 480 eV, dipole correction) relaxed up to 6 Å on each side of the interface, and the same atoms of each slab alone, for up to three pairs of endings. The values are those of the pair with the highest work of separation less the cost of its two cuts, which is the potential's less what the bare slabs gain in DFT. That pair's bare substrate is then looked up in a table, made once beforehand, of the slabs that this library's calculations relaxed for the same cut of that face. The lowest in the same cell and on the same k-mesh is taken, unless one on another mesh, or in a smaller cell that tiles this one, is clearly lower. Any with more paired anions is passed over. The table's slab is run as it stands, in this cell and on this k-mesh, and here it's 0.08 J/m² lower than the search's own. So the work of separation, the substrate's bare levels and the dipole are that slab's. The bare film is the search's own, and may not be its lowest. The field that carries the joined cell's band edges to the interface is still fitted with the search's own slab. Band edges are those of the unstrained bulk crystals in HSE06, plus any spin–orbit shift, lined up by the atoms' potentials in each slab's middle, and followed to the interface along any field there. The spin–orbit shifts of GdScO₃ and BaTiO₃ are from r²SCAN in VASP.", "check_against_measurements": {"summary": "The valence offsets were compared with published measurements on 103 pairs, whatever face was measured, and the conduction offsets on 40, many of them derived from measured gaps. They were 0.91 and 0.93 eV off (root mean square). Half of the valence offsets were within 0.38 eV, but 19 missed by over 1 eV, and the worst by 3.9 eV. Sorted afterwards, those with a face that is said to be made neutral by a partly filled plane, or with a warning of a field, did no better than predicting no change, and those with a gap of over 6 eV were about 1.2 eV off. The work and the dipole are unchecked. About a fifth of the library was added after this comparison: most of its magnets, ordered alloys and semimetals, every crystal of over 24 atoms, and those with Pr, Nd or a noble gas.", "properties": {"valence offset": {"bar": "missed, with a mean error in a change of 0.92 eV, against a bar of 0.35 and 1.76 for predicting no change", "least_change_taken_as_resolved": "0.95 eV"}, "conduction offset": {"bar": "missed, with a mean error in a change of 0.70 eV, against a bar of 0.35 and 1.42 for predicting no change", "least_change_taken_as_resolved": "0.95 eV"}}}, "known_limit": "Where our DFT code holds a lanthanide's 4f shell in the core, it uses pslibrary's PAW files with an added f projector. That projector was set by agreement with VASP, so a repeat in VASP isn't wholly independent.", "warnings": ["The 4f electrons of Gd are held in the core, as for a trivalent atom, by pslibrary's PAW files with an added f projector that was set by agreement with VASP.", "Nothing tests how far the two crystals would react in time, or whether this interface could be grown. Other faces, endings or oxygen contents can give very different values."], "caution": "Some of these results are doubtful; see the notes after them.", "substrate": {"formula": "GdScO3", "space_group": "Pnma", "lattice_lengths_A": [5.74, 7.91, 5.451], "face": "(001)", "cells_in_the_ending": 1, "outer_planes_before_relaxing": "O₂, O at 0.4 Å, Gd₂Sc₂ at 1.0 Å, O at 1.7 Å", "on_the_relaxed_bare_face": "each element's outermost atom lies at a depth of 0.0 Å for O, 0.5 Å for Gd and 0.8 Å for Sc", "hse06_gap_eV": 6.28, "r2scan_rvv10_gap_without_spin_orbit_coupling_eV": 5.03, "spin_orbit_coupling_included": true, "bare_ionisation_energy_eV": 6.42, "bare_electron_affinity_eV": 0.15}, "film": {"formula": "BaTiO3", "space_group": "Amm2", "lattice_lengths_A": [3.972, 5.668, 5.683], "face": "(010)", "cells_in_the_ending": 1, "outer_planes_before_relaxing": "O, BaTiO at 1.4 Å, O₂ at 2.8 Å (the cut goes through a plane of O₂, and leaves it partly filled, with O)", "on_the_relaxed_bare_face": "each element's outermost atom lies at a depth of 0.0 Å for O, 1.1 Å for Ba and 1.2 Å for Ti", "note": "The lattice lengths are the unstrained crystal's, and the bare levels the strained film's.", "hse06_gap_eV": 3.52, "r2scan_rvv10_gap_without_spin_orbit_coupling_eV": 2.44, "spin_orbit_coupling_included": true, "bare_ionisation_energy_eV": 7.03, "bare_electron_affinity_eV": 3.51}, "fit": "2 cells of BaTiO₃(010) on 1 of GdScO₃(001), with [001] along [100], in 45.4 Å² and 140 atoms; the film is strained by +1.0% and −0.4% in the plane and +0.5% along its normal", "values": {"valence_offset_eV": -0.52, "conduction_offset_eV": -3.28, "work_of_separation_J_per_m2": 2.7, "shortest_distance_across_A": 2.05, "interface_dipole_eV": 0.08, "alignment": "staggered (type II), with the lower conduction edge in BaTiO₃ and the higher valence edge in GdScO₃"}, "standard_errors": {}, "definitions": {"valence_offset_eV": "The film's valence edge less the substrate's.", "conduction_offset_eV": "The film's conduction edge less the substrate's.", "work_of_separation_J_per_m2": "The energy to part the interface into two relaxed slabs, with the film still strained.", "shortest_distance_across_A": "The shortest distance between an atom of the substrate and one of the film.", "interface_dipole_eV": "How far joining raises the film's levels against the substrate's, from where a common vacuum level puts them."}, "search": ["the learned potential PET-MAD, with D3's dispersion, relaxed 32 placings, and has a work of separation of 2.85 J/m² for this one, against its own bare slabs", "GdScO₃ ends, before relaxing and in one cell of its face, in O₂, O at 0.4 Å, Gd₂Sc₂ at 1.0 Å, O at 1.7 Å", "BaTiO₃ ends, before relaxing and in one cell of its face, in O, BaTiO at 1.4 Å, O₂ at 2.8 Å (the cut goes through a plane of O₂, and leaves it partly filled, with O)", "the potential has no spin, and was given Y in place of Gd"], "other_endings": [], "bonding": "shortest distance across 2.05 Å (Ti–O, the film's atom first); contacts within 1.17 times their covalent radii and 0.7 Å of both atoms' shortest: Ti–O 4.4 per nm² at 2.05 Å, O–Sc 4.4 per nm² at 2.13 Å, O–Gd 8.8 per nm² at 2.37–2.79 Å, Ba–O 2.2 per nm² at 2.56 Å", "structure": {"cell_A": [[5.74, 0.0, 0.0], [0.0, 7.91, 0.0], [0.0, 0.0, 51.2]], "symbols": "O O O Gd Sc Sc Gd O O O O O O Gd Sc Sc Gd O O O O O O Gd Sc Sc Gd O O O O O O Gd Sc Sc Gd O O O O O O Gd Sc Sc Gd O O O O O O Gd Sc Sc Gd O O O O O O Gd Sc Sc Gd O O O O Ba Ti O O O Ba Ti O O O Ba Ti O O O Ba Ti O O O Ba Ti O O O Ba Ti O O O Ba Ti O O O Ba Ti O O O Ba Ti O O O Ba Ti O O O Ba Ti O O O Ba Ti O O O Ba Ti O O O Ba Ti O O", "substrate_atoms": 70, "positions_from_the_learned_potential_A": [[2.09, 3.77, 6.56], [2.09, 0.19, 6.57], [0.33, 5.93, 6.82], [3.09, 1.98, 7.29], [0.23, 7.87, 7.34], [0.22, 4.0, 7.34], [2.61, 5.93, 7.34], [5.37, 1.98, 7.61], [4.08, 4.5, 8.41], [4.08, 7.36, 8.41], [1.09, 4.39, 9.09], [1.09, 7.46, 9.09], [2.53, 1.98, 9.36], [5.37, 5.93, 9.87], [2.91, 7.89, 10.04], [2.91, 3.97, 10.04], [0.37, 1.98, 10.15], [3.21, 5.93, 10.74], [4.62, 3.38, 11.08], [4.62, 0.58, 11.08], [1.76, 3.44, 11.69], [1.76, 0.51, 11.69], [0.3, 5.93, 12.05], [3.23, 1.98, 12.64], [0.0, 0.0, 12.73], [0.0, 3.95, 12.73], [2.51, 5.93, 12.83], [5.44, 1.98, 13.41], [3.98, 4.47, 13.78], [3.98, 7.4, 13.78], [1.11, 4.47, 14.42], [1.11, 7.4, 14.42], [2.57, 1.98, 14.78], [5.38, 5.93, 15.36], [2.87, 0.0, 15.46], [2.87, 3.95, 15.46], [0.36, 1.98, 15.56], [3.17, 5.93, 16.14], [4.63, 3.44, 16.5], [4.63, 0.51, 16.5], [1.76, 3.44, 17.14], [1.76, 0.51, 17.14], [0.3, 5.93, 17.51], [3.23, 1.98, 18.09], [0.0, 0.0, 18.19], [0.0, 3.95, 18.19], [2.51, 5.93, 18.29], [5.44, 1.98, 18.87], [3.98, 4.47, 19.23], [3.98, 7.4, 19.23], [1.15, 4.52, 19.84], [1.15, 7.35, 19.83], [2.55, 1.98, 20.19], [5.37, 5.93, 20.8], [2.87, 0.0, 20.9], [2.88, 3.95, 20.9], [0.38, 1.98, 20.99], [3.18, 5.93, 21.68], [4.74, 3.61, 21.75], [4.75, 0.34, 21.74], [1.76, 3.39, 22.55], [1.76, 0.57, 22.56], [0.33, 5.93, 23.03], [3.02, 1.98, 23.79], [5.68, 0.02, 23.49], [5.68, 3.93, 23.5], [2.54, 5.93, 23.78], [5.27, 1.98, 23.92], [3.9, 4.24, 24.73], [3.9, 7.62, 24.74], [1.24, 3.94, 44.64], [5.54, 1.97, 43.58], [2.45, 3.95, 43.4], [2.86, 1.96, 43.48], [1.33, 3.94, 41.98], [4.28, 3.94, 42.1], [2.68, 1.98, 40.6], [5.45, 3.99, 40.66], [5.62, 1.94, 40.65], [4.22, 3.93, 39.24], [1.35, 3.93, 39.18], [5.54, 1.99, 37.79], [2.58, 4.01, 37.79], [2.76, 1.94, 37.79], [1.35, 3.93, 36.39], [4.22, 3.93, 36.34], [2.67, 1.99, 34.94], [5.45, 4.01, 34.94], [5.63, 1.94, 34.94], [4.22, 3.93, 33.54], [1.35, 3.93, 33.49], [5.54, 1.99, 32.09], [2.58, 4.01, 32.09], [2.76, 1.94, 32.09], [1.34, 3.95, 30.7], [4.22, 3.95, 30.61], [2.69, 1.98, 29.25], [5.48, 3.97, 29.25], [5.64, 1.96, 29.28], [4.25, 3.89, 27.81], [1.39, 3.88, 27.81], [5.62, 1.98, 26.46], [2.62, 4.01, 26.37], [2.78, 1.97, 26.09], [1.28, 4.19, 25.13], [1.24, 7.9, 44.64], [5.54, 5.93, 43.58], [2.45, 7.9, 43.4], [2.86, 5.92, 43.48], [1.33, 7.89, 41.98], [4.28, 7.89, 42.1], [2.68, 5.94, 40.6], [5.45, 0.04, 40.66], [5.62, 5.9, 40.65], [4.22, 7.89, 39.24], [1.35, 7.89, 39.18], [5.54, 5.95, 37.79], [2.58, 0.06, 37.79], [2.76, 5.89, 37.79], [1.35, 7.89, 36.39], [4.22, 7.89, 36.34], [2.67, 5.95, 34.94], [5.45, 0.06, 34.94], [5.63, 5.89, 34.94], [4.22, 7.89, 33.54], [1.35, 7.89, 33.49], [5.54, 5.95, 32.09], [2.58, 0.06, 32.09], [2.76, 5.89, 32.09], [1.34, 7.89, 30.7], [4.22, 7.89, 30.61], [2.67, 5.94, 29.26], [5.48, 0.04, 29.25], [5.64, 5.91, 29.2], [4.25, 0.05, 27.81], [1.39, 0.06, 27.81], [5.5, 5.93, 26.46], [2.62, 7.85, 26.37], [2.77, 5.93, 26.54], [1.28, 7.67, 25.12]], "relaxed_positions_A": [[2.09, 3.77, 6.56], [2.09, 0.19, 6.57], [0.33, 5.93, 6.82], [3.09, 1.98, 7.29], [0.23, 7.87, 7.34], [0.22, 4.0, 7.34], [2.61, 5.93, 7.34], [5.37, 1.98, 7.61], [4.08, 4.5, 8.41], [4.08, 7.36, 8.41], [1.09, 4.39, 9.09], [1.09, 7.46, 9.09], [2.53, 1.98, 9.36], [5.37, 5.93, 9.87], [2.91, 7.89, 10.04], [2.91, 3.97, 10.04], [0.37, 1.98, 10.15], [3.21, 5.93, 10.74], [4.62, 3.38, 11.08], [4.62, 0.58, 11.08], [1.76, 3.44, 11.69], [1.76, 0.51, 11.69], [0.3, 5.93, 12.05], [3.23, 1.98, 12.64], [0.0, 0.0, 12.73], [0.0, 3.95, 12.73], [2.51, 5.93, 12.83], [5.44, 1.98, 13.41], [3.98, 4.47, 13.78], [3.98, 7.4, 13.78], [1.11, 4.47, 14.42], [1.11, 7.4, 14.42], [2.57, 1.98, 14.78], [5.38, 5.93, 15.36], [2.87, 0.0, 15.46], [2.87, 3.95, 15.46], [0.36, 1.98, 15.56], [3.17, 5.93, 16.14], [4.63, 3.44, 16.5], [4.63, 0.51, 16.5], [1.76, 3.44, 17.14], [1.76, 0.51, 17.14], [0.3, 5.93, 17.51], [3.23, 1.98, 18.09], [0.0, 0.0, 18.19], [0.0, 3.95, 18.19], [2.51, 5.93, 18.29], [5.44, 1.98, 18.87], [3.98, 4.47, 19.23], [3.98, 7.4, 19.23], [1.14, 4.48, 19.85], [1.14, 7.38, 19.85], [2.58, 1.98, 20.24], [5.36, 5.93, 20.81], [2.87, 0.0, 20.91], [2.87, 3.95, 20.91], [0.36, 1.98, 21.01], [3.15, 5.93, 21.66], [4.71, 3.61, 21.81], [4.71, 0.35, 21.81], [1.76, 3.43, 22.59], [1.76, 0.53, 22.59], [0.3, 5.93, 23.08], [3.05, 1.98, 23.79], [5.69, 0.02, 23.54], [5.69, 3.94, 23.54], [2.54, 5.93, 23.79], [5.33, 1.98, 23.95], [3.91, 4.22, 24.8], [3.91, 7.64, 24.8], [1.28, 3.95, 44.66], [5.59, 1.97, 43.61], [2.49, 3.95, 43.42], [2.9, 1.97, 43.51], [1.37, 3.94, 42.0], [4.32, 3.94, 42.12], [2.72, 1.98, 40.62], [5.49, 3.99, 40.68], [5.66, 1.94, 40.67], [4.26, 3.93, 39.26], [1.39, 3.93, 39.21], [5.58, 1.99, 37.81], [2.62, 4.02, 37.81], [2.8, 1.94, 37.81], [1.39, 3.93, 36.41], [4.26, 3.93, 36.36], [2.71, 1.99, 34.96], [5.49, 4.02, 34.96], [5.67, 1.94, 34.96], [4.26, 3.93, 33.57], [1.39, 3.93, 33.51], [5.58, 1.99, 32.11], [2.62, 4.02, 32.11], [2.8, 1.94, 32.11], [1.37, 3.95, 30.73], [4.25, 3.95, 30.65], [2.72, 1.99, 29.28], [5.51, 3.98, 29.27], [5.66, 1.96, 29.32], [4.26, 3.9, 27.85], [1.39, 3.89, 27.86], [5.64, 1.98, 26.5], [2.65, 4.01, 26.4], [2.79, 1.98, 26.14], [1.29, 4.19, 25.17], [1.28, 7.9, 44.66], [5.59, 5.93, 43.61], [2.49, 7.91, 43.42], [2.9, 5.92, 43.51], [1.37, 7.89, 42.0], [4.32, 7.9, 42.12], [2.72, 5.94, 40.62], [5.49, 0.04, 40.68], [5.66, 5.9, 40.67], [4.26, 7.89, 39.26], [1.39, 7.89, 39.21], [5.58, 5.95, 37.81], [2.62, 0.06, 37.81], [2.8, 5.9, 37.81], [1.39, 7.89, 36.41], [4.26, 7.89, 36.36], [2.71, 5.95, 34.96], [5.49, 0.06, 34.96], [5.67, 5.9, 34.96], [4.26, 7.89, 33.57], [1.39, 7.89, 33.51], [5.58, 5.95, 32.11], [2.62, 0.06, 32.11], [2.8, 5.9, 32.11], [1.37, 7.89, 30.74], [4.25, 7.89, 30.65], [2.7, 5.94, 29.29], [5.51, 0.04, 29.27], [5.65, 5.91, 29.24], [4.26, 0.06, 27.85], [1.39, 0.06, 27.86], [5.51, 5.94, 26.49], [2.65, 7.86, 26.39], [2.78, 5.93, 26.58], [1.29, 7.67, 25.17]], "largest_force_eV_per_A": 0.041}, "notes_on_the_results": {"warnings": ["In the slab of BaTiO₃, the elements' potentials have shifted from the bulk's by amounts that differ by 0.28 eV, and their mean places its edges.", "BaTiO₃'s bare levels, and so the dipole, are those of its partly filled plane, and may be far from a real surface's. So may the line-up, where the crystals hardly bond.", "The method joins the film to the table's slab again only where under 0.5 J/m² of work is left, so this joined cell is the search's own, and may not be the lowest. A lower one would have a higher work, and could have another line-up and dipole.", "The comparison with measurements had each search's own bare slabs and joined cell, so it doesn't test a work that is found this way."]}, "run_times": ["structure search with the learned potential PET-MAD and D3 (140 atoms): 299 s on 16 vCPUs (Intel Xeon).", "r²SCAN+rVV10 potentials and edges of a bulk crystal in our DFT code (20 atoms): 10 s on 16 vCPUs (AMD EPYC).", "HSE06 band edges of a bulk crystal in our DFT code (20 atoms): 62 s on 60 vCPUs (AMD EPYC).", "r²SCAN+rVV10 potentials and edges of a bulk crystal in our DFT code (5 atoms): 17 s on 16 vCPUs (Intel Xeon).", "HSE06 band edges of a bulk crystal in our DFT code (5 atoms): 19 s on 16 vCPUs (Intel Xeon).", "r²SCAN+rVV10 relaxation of a slab in our DFT code, 2 runs (70 to 140 atoms): 225 to 2,221 s each on 16 vCPUs (AMD EPYC, Intel Xeon).", "r²SCAN+rVV10 single point of a slab in our DFT code, 2 runs (70 to 140 atoms): 76 to 632 s each on 16 vCPUs (AMD EPYC, Intel Xeon).", "r²SCAN+rVV10 relaxation of a slab in our DFT code (70 atoms): 43 s on 16 vCPUs (Intel Xeon).", "r²SCAN+rVV10 single point of a slab in our DFT code (70 atoms): 80 s on 16 vCPUs (AMD EPYC).", "r²SCAN+rVV10 single point of the table's slab in our DFT code (70 atoms): 303 s on 16 vCPUs (AMD EPYC).", "HSE06 band edges of GdScO₃, at listed points and over the zone, in our DFT code (20 atoms): 14 s on 16 vCPUs (AMD EPYC).", "HSE06 band edges of BaTiO₃, at listed points and over the zone, in our DFT code (5 atoms): 12 s on 16 vCPUs (Intel Xeon)."]}